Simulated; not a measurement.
{"material": "Pnma PdGe(101) on I-42d MgGeP₂(110)", "family": "metals on semiconductors and insulators", "design": {"substrate": "MgGeP2", "film": "PdGe", "fit": 1}, "method": "One abrupt interface between two stoichiometric slabs in vacuum, at 0 K, with the film strained to the substrate. Indices are on the axes of each space group's standard setting. Each crystal was relaxed beforehand in r²SCAN+rVV10 in VASP. The learned potential PET-MAD ranked its faces and endings, and with D3 chose the arrangement, and but for magnetic metals and some other magnets set the film's thinning and inner displacements and each slab's far face, which DFT holds as they are. r²SCAN+rVV10 in our DFT code (PAW, 480 eV, dipole correction) relaxed up to 6 Å on each side of the interface, and the same atoms of each slab alone, for up to three pairs of endings. The values are those of the pair with the highest work of separation less the cost of its two cuts, which is the potential's less what the bare slabs gain in DFT. Band edges are those of the unstrained bulk crystals in HSE06, plus any spin–orbit shift from r²SCAN in VASP, lined up by the atoms' potentials in each slab's middle, and followed to the interface along any field there.", "check_against_measurements": {"summary": "The barriers were compared with published measurements on 249 pairs, whatever face was measured and with a pair's two barriers related by its measured gap, and were 0.45 eV off for electrons and 0.53 for holes (root mean square), with the largest misses on wide gaps. Their differences between two substrates under one metal beat predicting none, though for electrons only narrowly without the gaps of over 5 eV, but those between two metals on one substrate didn't: they were 0.44 eV off against 0.38, though 70% of those measured at 0.2 eV or more had the right sign. The works were compared with those of 62 pairs, mostly from liquid drops on ceramics or glass and then raised by 28% (the median by which the solid metals' calculated surface energies exceed their liquids' measured surface tensions), and were 0.76 J/m² too high on average, most of all on nitrides, SiC and diamond, and their differences were worse than predicting none (1.04 against 0.54 J/m²). The dipole is unchecked. Where two metals' barriers were calculated to differ by 0.65 eV or more, the measured difference was typically a third of that, so a ranking of metals is the calculation's, and may not hold in real contacts. The 25 electron barriers that were calculated at 0.6 eV or less, with 1.5 eV or more for holes, were 0.5 eV too low on average. About a fifth of the library was added after this comparison: most of its magnets, ordered alloys and semimetals, every crystal of over 24 atoms, and those with Pr, Nd or a noble gas. Eleven electron barriers with those metals, seven of them Cr's, were then 0.77 eV off, or 0.43 without Cr on BN, which was 2.2 eV too low. Three more were stopped unfinished.", "properties": {"electron barrier": {"bar": "missed, with an error in a change of substrate of 0.63 eV, against a bar of 0.40 and 1.31 for predicting no change", "least_change_taken_as_resolved": "0.65 eV"}, "hole barrier": {"bar": "missed, with an error in a change of substrate of 0.80 eV, against a bar of 0.40 and 1.71 for predicting no change", "least_change_taken_as_resolved": "0.8 eV"}}, "failed": {"a barrier's change between two metals on one substrate": "an error of 0.44 eV, against a bar of 0.40 and 0.38 for predicting no change", "work of separation": "an error in a change of 1.04 J/m², against a bar of 0.45 and 0.54 for predicting no change"}}, "known_limit": "Against measurements of liquid metals on crystals with a gap, this method's works of separation did worse than predicting no change. They are those of ideal, clean faces, and can be many times the measured ones, above all on diamond, SiC and nitrides. Our DFT code often warns that a k-mesh, which is shifted off Γ, lacks the crystal's symmetry. For 107 bulk crystals with that warning, the HSE06 gaps were within 0.1 eV of VASP's. Its effect on the slabs is untested.", "warnings": ["Nothing tests how far the two crystals would react in time, or whether this interface could be grown. Other faces, endings or oxygen contents can give very different values."], "substrate": {"formula": "MgGeP2", "space_group": "I-42d", "lattice_lengths_A": [5.746, 5.746, 10.588], "face": "(110)", "cells_in_the_ending": 1, "outer_planes_before_relaxing": "MgGeP₂, MgGeP₂ at 2.2 Å", "on_the_relaxed_bare_face": "each element's outermost atom lies at a depth of 0.0 Å for P, 0.7 Å for Mg and 0.8 Å for Ge", "hse06_gap_eV": 2.09, "r2scan_rvv10_gap_without_spin_orbit_coupling_eV": 1.67, "spin_orbit_coupling_included": true, "bare_ionisation_energy_eV": 5.79, "bare_electron_affinity_eV": 3.71}, "film": {"formula": "PdGe", "space_group": "Pnma", "lattice_lengths_A": [5.766, 3.518, 6.301], "face": "(101)", "cells_in_the_ending": 1, "outer_planes_before_relaxing": "Pd₂Ge, Ge at 0.9 Å, Ge at 1.8 Å, Pd₂Ge at 2.6 Å", "on_the_relaxed_bare_face": "each element's outermost atom lies at a depth of 0.0 Å for Ge and 0.3 Å for Pd", "note": "The lattice lengths are the unstrained crystal's, and the bare levels the strained film's.", "bare_work_function_eV": 4.68}, "fit": "3 cells of PdGe(101) on 2 of MgGeP₂(110), with [10-1] along [1-10], in 86.0 Å² and 144 atoms; the film is strained by +0.3% and −4.9% in the plane and +1.6% along its normal", "values": {"electron_barrier_eV": 1.18, "hole_barrier_eV": 0.91, "work_of_separation_J_per_m2": 1.62, "shortest_distance_across_A": 2.34, "interface_dipole_eV": -0.21}, "standard_errors": {}, "definitions": {"electron_barrier_eV": "The substrate's conduction edge less the Fermi level.", "hole_barrier_eV": "The Fermi level less the substrate's valence edge.", "work_of_separation_J_per_m2": "The energy to part the interface into two relaxed slabs, with the film still strained.", "shortest_distance_across_A": "The shortest distance between an atom of the substrate and one of the film.", "interface_dipole_eV": "How far joining raises the film's levels against the substrate's, from where a common vacuum level puts them."}, "search": ["the learned potential PET-MAD, with D3's dispersion, relaxed 32 placings of 2 pairs of endings, and has a work of separation of 1.63 J/m² for this one", "MgGeP₂ ends, before relaxing and in one cell of its face, in MgGeP₂, MgGeP₂ at 2.2 Å", "PdGe ends, before relaxing and in one cell of its face, in Pd₂Ge, Ge at 0.9 Å, Ge at 1.8 Å, Pd₂Ge at 2.6 Å"], "other_endings": ["in the same DFT with PdGe ending in Ge, Pd₂Ge at 0.8 Å, Pd₂Ge at 2.5 Å, which ranks 0.09 J/m² behind: electron barrier 0.92 eV, hole barrier 1.17 eV, dipole +0.08 eV and work of separation 1.39 J/m², with a bare work function of 4.70 eV for PdGe and Ge–P nearest across (its joined cell's furthest atom, of Ge, moved 0.59 Å; less sure, for a rearranged bare slab)"], "bonding": "shortest distance across 2.34 Å (Pd–P, the film's atom first); contacts within 1.17 times their covalent radii and 0.7 Å of both atoms' shortest: Pd–P 4.6 per nm² at 2.34–2.50 Å, Ge–P 1.2 per nm² at 2.36 Å, Pd–Ge 2.3 per nm² at 2.54–2.57 Å, Pd–Mg 2.3 per nm² at 2.73–2.78 Å, Ge–Mg 2.3 per nm² at 2.88–2.92 Å", "structure": {"cell_A": [[4.947, 6.446, 0.0], [-8.399, 6.446, 0.0], [0.0, 0.0, 43.2]], "symbols": "P Mg Ge P P Mg Ge P P Mg Ge P P Mg Ge P P Mg Ge P P Mg Ge P P Mg Ge P P Mg Ge P P Mg Ge P P Mg Ge P P Mg Ge P P Mg Ge P P Mg Ge P P Mg Ge P P Mg Ge P P Mg Ge P P Mg Ge P P Mg Ge P Pd Pd Ge Ge Ge Ge Pd Pd Pd Pd Ge Ge Ge Ge Pd Pd Pd Pd Ge Ge Ge Ge Pd Pd Pd Pd Ge Ge Ge Ge Pd Pd Pd Pd Ge Ge Ge Ge Pd Pd Pd Pd Ge Ge Ge Ge Pd Pd Pd Pd Ge Ge Ge Ge Pd Pd Pd Pd Ge Ge Ge Ge Pd Pd Pd Pd Ge Ge Ge Ge Pd Pd", "substrate_atoms": 72, "positions_from_the_learned_potential_A": [[-3.56, 10.29, 6.57], [-1.49, 6.23, 7.24], [-5.46, 9.53, 7.37], [-5.83, 7.29, 6.94], [1.49, 4.1, 8.82], [-0.88, 3.23, 8.88], [1.64, 6.43, 8.95], [-2.83, 7.17, 9.14], [-6.16, 7.14, 10.88], [2.47, 3.22, 11.03], [-1.7, 6.44, 11.04], [-3.54, 10.56, 11.11], [-2.7, 7.35, 12.93], [1.61, 6.45, 13.05], [-0.86, 3.22, 13.05], [1.35, 3.93, 13.17], [-3.71, 10.38, 14.96], [-1.73, 6.45, 15.08], [-5.93, 9.67, 15.08], [-6.04, 7.35, 15.2], [1.5, 4.13, 16.99], [-0.86, 3.22, 17.11], [1.61, 6.45, 17.11], [-2.85, 7.15, 17.24], [-6.2, 7.18, 19.01], [-5.89, 9.69, 19.13], [-1.74, 6.44, 19.14], [-3.52, 10.54, 19.31], [-2.71, 7.32, 21.08], [1.56, 6.59, 21.18], [-0.76, 3.18, 21.15], [1.38, 4.08, 21.22], [-3.64, 10.31, 23.23], [4.68, 6.44, 23.32], [2.46, 3.39, 23.13], [-6.17, 7.5, 23.2], [-1.84, 3.84, 6.57], [-3.21, 12.67, 7.24], [-3.73, 3.09, 7.37], [0.84, 7.29, 6.94], [-5.18, 4.1, 8.82], [-2.6, 9.67, 8.88], [-5.04, 6.43, 8.95], [3.84, 7.17, 9.14], [0.51, 7.14, 10.88], [0.74, 9.67, 11.03], [-8.38, 6.44, 11.04], [-1.82, 4.12, 11.11], [-0.98, 0.9, 12.93], [-5.06, 6.45, 13.05], [-2.59, 9.67, 13.05], [-0.38, 10.38, 13.17], [-1.99, 3.93, 14.96], [-8.4, 6.45, 15.08], [-4.2, 3.22, 15.08], [0.64, 7.35, 15.2], [-5.18, 4.13, 16.99], [-2.59, 9.67, 17.11], [-5.06, 6.45, 17.11], [3.82, 7.15, 17.24], [0.46, 7.19, 19.0], [-4.2, 3.25, 19.14], [-3.44, 12.86, 19.13], [-1.83, 4.11, 19.29], [-0.95, 0.87, 21.04], [-5.1, 6.44, 21.15], [-2.53, 9.66, 21.25], [-0.34, 10.4, 21.31], [-1.82, 3.8, 23.13], [-1.4, 6.38, 23.0], [-4.15, 3.36, 23.25], [0.88, 7.46, 23.44], [-7.41, 6.42, 36.4], [-3.52, 8.6, 36.38], [-5.95, 8.32, 36.63], [-3.9, 11.0, 35.73], [-6.17, 5.14, 34.75], [-4.13, 7.8, 34.15], [-6.55, 7.55, 33.85], [-2.65, 9.73, 33.79], [-5.11, 9.43, 32.25], [-6.13, 5.19, 32.21], [-3.64, 11.34, 32.03], [-6.54, 7.55, 31.36], [-3.89, 8.12, 30.46], [-1.88, 10.79, 29.79], [-4.31, 10.49, 29.56], [-5.35, 6.26, 29.56], [-2.86, 12.34, 27.9], [-3.89, 8.16, 27.97], [-6.3, 7.82, 27.7], [-4.3, 10.46, 26.96], [-1.64, 11.0, 25.96], [-4.35, 7.13, 24.65], [-6.87, 6.97, 25.42], [-3.06, 9.11, 25.24], [-1.81, 2.12, 36.4], [2.08, 4.3, 36.38], [-0.36, 4.02, 36.63], [1.7, 6.7, 35.73], [-0.57, 0.84, 34.75], [1.47, 3.51, 34.15], [-0.95, 3.25, 33.85], [2.95, 5.43, 33.79], [0.49, 5.13, 32.25], [-0.53, 0.9, 32.21], [1.96, 7.04, 32.03], [-0.94, 3.26, 31.36], [1.71, 3.83, 30.46], [3.79, 6.47, 29.78], [1.33, 6.19, 29.61], [0.31, 1.92, 29.55], [2.84, 8.04, 27.96], [1.73, 3.83, 27.98], [-0.72, 3.56, 27.71], [1.37, 6.17, 27.11], [3.97, 6.75, 26.04], [1.04, 2.95, 25.53], [-1.36, 2.74, 25.31], [2.44, 4.89, 25.27], [-4.61, 4.27, 36.4], [-0.72, 6.45, 36.38], [-3.15, 6.17, 36.63], [-1.1, 8.85, 35.73], [-3.37, 2.99, 34.75], [-1.33, 5.66, 34.15], [-3.75, 5.4, 33.85], [0.15, 7.58, 33.79], [-2.31, 7.28, 32.25], [-3.33, 3.04, 32.21], [-0.84, 9.19, 32.03], [-3.74, 5.4, 31.36], [-1.09, 5.97, 30.46], [0.96, 8.64, 29.75], [-1.5, 8.35, 29.61], [-2.54, 4.11, 29.52], [-0.13, 10.26, 28.01], [-1.06, 6.01, 27.99], [-3.57, 5.72, 27.67], [-1.54, 8.36, 27.06], [1.18, 8.92, 26.21], [-1.78, 5.16, 25.57], [-4.23, 4.78, 25.37], [-0.23, 7.0, 25.45]], "relaxed_positions_A": [[-3.56, 10.29, 6.57], [-1.49, 6.23, 7.24], [-5.46, 9.53, 7.37], [-5.83, 7.29, 6.94], [1.49, 4.1, 8.82], [-0.88, 3.23, 8.88], [1.64, 6.43, 8.95], [-2.83, 7.17, 9.14], [-6.16, 7.14, 10.88], [2.47, 3.22, 11.03], [-1.7, 6.44, 11.04], [-3.54, 10.56, 11.11], [-2.7, 7.35, 12.93], [1.61, 6.45, 13.05], [-0.86, 3.22, 13.05], [1.35, 3.93, 13.17], [-3.71, 10.38, 14.96], [-1.73, 6.45, 15.08], [-5.93, 9.67, 15.08], [-6.04, 7.35, 15.2], [1.5, 4.13, 16.99], [-0.86, 3.22, 17.11], [1.61, 6.45, 17.11], [-2.85, 7.15, 17.24], [-6.2, 7.17, 19.01], [-5.89, 9.68, 19.12], [-1.73, 6.43, 19.14], [-3.52, 10.53, 19.31], [-2.71, 7.31, 21.07], [1.56, 6.56, 21.18], [-0.76, 3.19, 21.15], [1.39, 4.05, 21.22], [-3.6, 10.27, 23.21], [4.77, 6.38, 23.28], [2.48, 3.41, 23.16], [-6.12, 7.52, 23.23], [-1.84, 3.84, 6.57], [-3.21, 12.67, 7.24], [-3.73, 3.09, 7.37], [0.84, 7.29, 6.94], [-5.18, 4.1, 8.82], [-2.6, 9.67, 8.88], [-5.04, 6.43, 8.95], [3.84, 7.17, 9.14], [0.51, 7.14, 10.88], [0.74, 9.67, 11.03], [-8.38, 6.44, 11.04], [-1.82, 4.12, 11.11], [-0.98, 0.9, 12.93], [-5.06, 6.45, 13.05], [-2.59, 9.67, 13.05], [-0.38, 10.38, 13.17], [-1.99, 3.93, 14.96], [-8.4, 6.45, 15.08], [-4.2, 3.22, 15.08], [0.64, 7.35, 15.2], [-5.18, 4.13, 16.99], [-2.59, 9.67, 17.11], [-5.06, 6.45, 17.11], [3.82, 7.15, 17.24], [0.46, 7.19, 19.0], [-4.19, 3.25, 19.14], [-3.45, 12.85, 19.14], [-1.82, 4.11, 19.28], [-0.95, 0.87, 21.06], [-5.11, 6.43, 21.15], [-2.52, 9.64, 21.23], [-0.33, 10.38, 21.31], [-1.84, 3.8, 23.12], [-1.42, 6.38, 23.02], [-4.17, 3.33, 23.29], [0.89, 7.42, 23.47], [-7.42, 6.46, 36.42], [-3.52, 8.64, 36.41], [-5.96, 8.36, 36.66], [-3.91, 11.04, 35.75], [-6.18, 5.18, 34.78], [-4.13, 7.84, 34.18], [-6.55, 7.59, 33.88], [-2.66, 9.77, 33.82], [-5.12, 9.46, 32.27], [-6.14, 5.23, 32.23], [-3.65, 11.38, 32.05], [-6.55, 7.59, 31.38], [-3.89, 8.16, 30.48], [-1.88, 10.83, 29.8], [-4.3, 10.53, 29.57], [-5.34, 6.28, 29.56], [-2.85, 12.39, 27.9], [-3.89, 8.21, 27.97], [-6.29, 7.84, 27.69], [-4.35, 10.52, 26.9], [-1.66, 11.04, 25.94], [-4.41, 7.15, 24.81], [-6.99, 7.03, 25.41], [-3.06, 9.11, 25.25], [-1.82, 2.16, 36.42], [2.08, 4.34, 36.41], [-0.36, 4.06, 36.66], [1.69, 6.74, 35.75], [-0.58, 0.88, 34.78], [1.47, 3.55, 34.18], [-0.95, 3.29, 33.88], [2.94, 5.47, 33.82], [0.48, 5.17, 32.27], [-0.54, 0.94, 32.23], [1.95, 7.08, 32.05], [-0.95, 3.3, 31.38], [1.71, 3.87, 30.48], [3.79, 6.51, 29.79], [1.32, 6.22, 29.65], [0.29, 1.97, 29.56], [2.81, 8.09, 27.95], [1.75, 3.85, 28.01], [-0.73, 3.6, 27.74], [1.33, 6.18, 27.17], [3.92, 6.74, 26.05], [1.02, 3.02, 25.64], [-1.37, 2.71, 25.32], [2.31, 4.97, 25.2], [-4.62, 4.31, 36.42], [-0.72, 6.49, 36.41], [-3.16, 6.21, 36.66], [-1.11, 8.89, 35.75], [-3.38, 3.03, 34.78], [-1.33, 5.7, 34.18], [-3.75, 5.44, 33.88], [0.14, 7.62, 33.82], [-2.32, 7.32, 32.27], [-3.34, 3.08, 32.23], [-0.85, 9.23, 32.05], [-3.75, 5.44, 31.38], [-1.09, 6.01, 30.48], [0.95, 8.67, 29.78], [-1.5, 8.4, 29.63], [-2.56, 4.14, 29.54], [-0.11, 10.29, 28.0], [-1.11, 6.05, 28.01], [-3.6, 5.77, 27.66], [-1.52, 8.4, 27.05], [1.16, 8.91, 26.18], [-1.77, 5.13, 25.59], [-4.22, 4.76, 25.39], [-0.25, 6.97, 25.47]], "largest_force_eV_per_A": 0.045}, "run_times": ["structure search with the learned potential PET-MAD and D3 (144 atoms): 263 s on 16 vCPUs (Intel Xeon).", "r²SCAN+rVV10 potentials and edges of a bulk crystal in our DFT code (8 atoms): 5 s on 16 vCPUs (AMD EPYC).", "HSE06 band edges of a bulk crystal in our DFT code (8 atoms): 10 s on 16 vCPUs (AMD EPYC).", "r²SCAN+rVV10 relaxation of a slab in our DFT code, 5 runs (72 to 144 atoms): 49 to 516 s each on 16 vCPUs (AMD EPYC, Intel Xeon).", "r²SCAN+rVV10 single point of a slab in our DFT code, 5 runs (72 to 144 atoms): 101 to 709 s each on 16 vCPUs (Intel Xeon)."]}